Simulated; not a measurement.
{"series": "Adsorption of the compounds MF6 on fluorinated monoclinic HfO₂(-111), with 18.3 F per nm²", "what_changes": "the central atom M", "about": "These values are gathered from the members' own records, and the series may have further members that aren't given here. A pair of members is compared in the methods that have both. The methods disagree on it if two put it in opposite orders, each by more than any stated margin, and it's otherwise too close to tell if one is within that margin. Signs are counted likewise. A percentage is null where the mean size is within the margin. Agreement between methods doesn't show that they're right.", "quantities": [{"quantity": "adsorption energy, in eV", "methods_and_checks": ["Plane-wave PAW DFT, with one adsorbate in a periodic slab's cell. A learned potential proposed the poses, r²SCAN+rVV10 relaxed the best, and the other functionals took its lowest structure, which they relaxed again on metals and left as it was elsewhere, so another form may be lower in them. Each value is for the lowest structure found in which the adsorbate stays whole, counted from the clean slab and the free adsorbate, and is negative for binding. A member that reacted in every start, or in effect in its lowest structure, is missing. Reactions weren't searched for and no barrier was calculated, so a member with no remark on a lower product may be only metastable too. Members can also differ in their cell, as each one's coverage shows, and unlike surfaces in their slab's thickness and in how fully they're ended."], "members": [{"member": "SF6", "note": "0.8 per nm²; no bond to the surface; counted from a metastable form of the clean slab; its class is unchecked against measurements", "r²SCAN+rVV10": -0.36, "rev-vdW-DF2": -0.2, "RPBE-D3": -0.14, "HSE06-D3": -0.29, "ωB97M-V": -0.34}, {"member": "MoF6", "note": "0.8 per nm²; F bonded to the surface's Hf at 2.37 Å, with 1 Hf–F bond of the slab opened; counted from a metastable form of the clean slab; its class is unchecked against measurements", "r²SCAN+rVV10": -0.54, "rev-vdW-DF2": -0.28, "RPBE-D3": -0.21, "HSE06-D3": -0.56, "ωB97M-V": -0.51}, {"member": "WF6", "note": "0.8 per nm²; F bonded to the surface's Hf at 2.40 Å, with 1 Hf–F bond of the slab opened; counted from a metastable form of the clean slab; its class is unchecked against measurements", "r²SCAN+rVV10": -0.52, "rev-vdW-DF2": -0.27, "RPBE-D3": -0.19, "HSE06-D3": -0.55, "ωB97M-V": -0.49}], "agreement": {"margin": 0.05, "all methods": {"on_each_member's_sign": {"agree": 3, "disagree": 0}, "on_each_pair's_order": {"agree": 1, "disagree": 0, "too_close_to_tell": 2}}, "rev-vdW-DF2 against r²SCAN+rVV10": {"on_each_member's_sign": {"agree": 3, "disagree": 0}, "on_each_pair's_order": {"agree": 2, "disagree": 0, "too_close_to_tell": 1}, "mean_difference": 0.223, "mean_absolute_difference_as_percent_of_the_mean_size": 47.2, "mean_absolute_difference_in_changes_between_members_as_percent_of_their_mean_size": 55.6}, "RPBE-D3 against r²SCAN+rVV10": {"on_each_member's_sign": {"agree": 3, "disagree": 0}, "on_each_pair's_order": {"agree": 1, "disagree": 0, "too_close_to_tell": 2}, "mean_difference": 0.293, "mean_absolute_difference_as_percent_of_the_mean_size": 62.0, "mean_absolute_difference_in_changes_between_members_as_percent_of_their_mean_size": 61.1}, "HSE06-D3 against r²SCAN+rVV10": {"on_each_member's_sign": {"agree": 3, "disagree": 0}, "on_each_pair's_order": {"agree": 2, "disagree": 0, "too_close_to_tell": 1}, "mean_difference": 0.00667, "mean_absolute_difference_as_percent_of_the_mean_size": 8.5, "mean_absolute_difference_in_changes_between_members_as_percent_of_their_mean_size": 55.6}, "ωB97M-V against r²SCAN+rVV10": {"on_each_member's_sign": {"agree": 3, "disagree": 0}, "on_each_pair's_order": {"agree": 2, "disagree": 0, "too_close_to_tell": 1}, "mean_difference": 0.0267, "mean_absolute_difference_as_percent_of_the_mean_size": 5.6, "mean_absolute_difference_in_changes_between_members_as_percent_of_their_mean_size": 5.6}}}]}